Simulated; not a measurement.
{"material": "Pnma AgTe(100) on P6₃/mmc BN(0001)", "family": "junctions of semiconductors and insulators", "design": {"substrate": "BN", "film": "AgTe", "fit": 1}, "method": "Our DFT code. r²SCAN+rVV10 with PAW at 480 eV and a dipole correction, on two stoichiometric slabs that meet at one interface, in vacuum. A metal's slab is about 12 Å thick, and another's about 18 to 22 Å, or less in the densest crystals. The learned potential PET-MAD, with D3, thins the strained film, relaxes each slab's far face, and searches the placings of a few stored endings. It moves a magnetic metal, and some other magnets, only as a whole, and those thin as a usual metal does. For up to three pairs of endings, DFT then relaxes up to 6 Å on each side of the interface, with the rest of the film rigid, and the same atoms of each slab alone. The values are those of the pair with the highest work of separation less the cost of its two cuts, which is the potential's less what the bare slabs gain in DFT. Band edges are the unstrained bulk crystals' in HSE06, plus spin–orbit shifts from r²SCAN in VASP where an element is as heavy as Cu (in a magnet, only with Se, Br, Te or I). They are lined up by the atoms' potentials in each slab's middle, and followed to the interface along any field there. Where a metal's carriers enter r²SCAN's own bands, they are read just behind the relaxed atoms. The crystals were relaxed once beforehand in VASP's r²SCAN+rVV10, and PET-MAD ranked their faces.", "check_against_measurements": {"summary": "The valence offsets were compared with published measurements on 103 pairs, whatever face was measured, and the conduction offsets on 40, many of them derived from measured gaps. They were 0.91 and 0.93 eV off (root mean square). Half of the valence offsets were within 0.38 eV, but 19 missed by over 1 eV, and the worst by 3.9 eV. Sorted afterwards, those with a face that is said to be made neutral by a partly filled plane, or with a warning of a field, did no better than predicting no change, and those with a gap of over 6 eV were about 1.2 eV off. The work and the dipole are unchecked. About a fifth of the library was added after this comparison: most of its magnets, ordered alloys and semimetals, every crystal of over 24 atoms, and those with Pr, Nd or a noble gas.", "properties": {"valence offset": {"bar": "missed, with a mean error in a change of 0.92 eV, against a bar of 0.35 and 1.76 for predicting no change", "least_change_taken_as_resolved": "0.95 eV"}, "conduction offset": {"bar": "missed, with a mean error in a change of 0.70 eV, against a bar of 0.35 and 1.42 for predicting no change", "least_change_taken_as_resolved": "0.95 eV"}}}, "no_result": "The band edges of bulk AgTe couldn't be calculated, so no DFT was run on the interface. The electrons did not reach self-consistency.", "run_times": ["r²SCAN+rVV10 potentials and edges of a bulk crystal in our DFT code, 2 runs (4 to 32 atoms): 3 to 20 s each on 16 vCPUs (AMD EPYC).", "HSE06 band edges of a bulk crystal in our DFT code (4 atoms): 4 s on 16 vCPUs (AMD EPYC).", "HSE06 band edges of a bulk crystal in our DFT code (32 atoms): 47 s on 60 vCPUs (Intel Xeon).", "a step, with no result: 2,082 s on 16 vCPUs (Intel Xeon).", "structure search with the learned potential PET-MAD and D3 (276 atoms): 1,101 s on 16 vCPUs (Intel Xeon)."]}